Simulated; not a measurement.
{"formula": "Ra2CaOsO6", "space_group": "Fm-3m", "property": "magnetic ground state among collinear orders", "method": {"name": "r²SCAN", "program": "dft", "known_error": "On oxides and halides that come out as metals without a U in our tests, it told rightly whether a magnet has a net moment or is an antiferromagnet in 25 of 44, and gave moments to 32 of 38 that have no magnetic order."}, "notes": ["The moments are spins alone, and a site's is that within a sphere whose radius is about 0.4 of its atom's shortest bond. That holds only a third to three quarters of a 4d or 5d ion's spin.", "The values with spin–orbit coupling rest on a further run, with no atom moved and the spins started along c. All the others leave it out.", "Nearly all the compounds of Ra from which the hull is built are copies of like elements' compounds, so a missing competing phase is likelier than usual.", "Without a U, r²SCAN can turn an insulating oxide or halide with moments into a metal.", "The magnetic orders were compared without spin–orbit coupling, which is strong on Os, and can change which is lowest.", "r²SCAN can give a metal moments that are too large, or that the real one lacks, and can choose the wrong order."], "caution": "Some of these results are doubtful; see the notes after them.", "values": {"magnetic_order": "antiferromagnetic", "kind_of_order_is_decided_in_this_method": true, "net_moment_μB_per_formula_unit": 0.0, "site_moments_μB": {"Os": [0.86, -0.86], "O": [0.07, -0.07]}, "with_spin_orbit": {"sizes_of_spin_moments_μB": {"Os": 0.82}}, "without_it_on_the_same_k_points": {"sizes_of_spin_moments_μB": {"Os": 0.86}}, "list_of_orders": [{"order": "the ground state's order (spins opposed in half of the Os–Os pairs at 5.98 Å)", "energy_meV_per_magnetic_atom": -3.3}, {"order": "parallel spins", "energy_meV_per_magnetic_atom": 0}, {"order": "spins opposed in 2/3 of the Os–Os pairs at 5.98 Å", "energy_meV_per_magnetic_atom": 11.2}, {"order": "no moments", "energy_meV_per_magnetic_atom": 298}]}, "structure": {"cell": {"a": 8.461}, "sites": [["Ra", "8c", 0.25, 0.25, 0.25], ["Ca", "4a", 0, 0, 0], ["Os", "4b", 0.5, 0.5, 0.5], ["O", "24e", 0.2721, 0, 0]], "relaxed_in": "r²SCAN", "starting_structure": "a guess, made by putting other elements into another crystal's structure, with its cell estimated from like compounds, by learned potentials and a fit to DFT's volumes"}, "ground_state": {"method": "r²SCAN", "program": "dft", "energy_above_hull_meV_per_atom": 0}, "notes_on_the_results": {"notes": ["By their coarse meshes of k-points, the list's energies can be several meV off.", "Spins are opposed in half of the Os–Os pairs at 5.98 Å and in all at 8.46 Å. The spins form alternating (111) layers, 4.9 Å apart.", "This is the lowest state found from eight collinear starts. The list's distances and energies, per Os, are from rougher runs with fewer k-points, on the structure relaxed from parallel spins. With the two compared states relaxed and with the full k-points, this state lies 7.8 meV per Os below parallel spins.", "The Os ions lie on a symmetry axis and, by a rough count from the net moment, may have their d level partly filled. Uniform strains that split it led to no clearly lower state, but no run started from a Jahn–Teller distortion that alternates from ion to ion. So r²SCAN could have missed a gap that needs such a distortion, or an order of the orbitals or charges.", "In its magnetic order, a distortion shifts atoms by up to 0.01 Å, which is averaged out in the structure that is given.", "Spin–orbit coupling takes the ground state's density of states at the Fermi level from 0.53 to 0.41 per eV per atom."]}}